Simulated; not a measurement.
{"subject": "Segregation of Ru to the Σ13 (431)[-111] symmetric tilt boundary of Cu (fcc)", "series": ["Guests at the Σ13 (431)[-111] symmetric tilt boundary of Cu (fcc), in which the guest changes", "Ru at the grain boundaries of Cu (fcc), in which the boundary changes", "Ru at the Σ13 (431)[-111] symmetric tilt boundary of fcc metals, in which the host changes"], "method": "Plane-wave PAW r²SCAN, at a cutoff of 450 eV, with no spin–orbit coupling, zero-point energy or entropy. The periodic cell has 204 sites and one guest for every 0.98 nm² of the boundary, 9.8 Å from its images. Its size is fixed, and its second boundary, whose atoms are held, is 12.2 Å away. The learned potential PET-MAD proposed forms at the boundary from 27 starts. r²SCAN relaxed 7 of those forms, mostly the likeliest to be lowest. The perfect crystal, in a cell of 108 sites, was searched likewise. The starts had the guest both on sites and in holes, and an atom that it replaces goes to the perfect crystal. A guest beside a vacancy wasn't tried, and a large one may lie lower there. Relaxations ran to 0.015 eV/Å, looser than the program's default, on 4 k-points with a Gaussian smearing of 0.25 eV. Each energy is a single point on 25 k-points, at a smearing of 0.15 eV, with a search for lower electronic states, extrapolated to no smearing. In those the program solves a few k-points and interpolates to the rest, which isn't its default, and the search's trials take a coarser mesh. The other cells' meshes are about as dense. The other methods are such single points on r²SCAN's lowest structures, scaled to their own volume of Cu: PBEsol (360 eV, lengths × 0.9964) and RPBE (360 eV, lengths × 1.0269). Neighbours are an element's atoms up to 1.25 times as far as its nearest. A segregation energy is a form's energy less that of the guest's lowest form in the perfect crystal, so a negative one means that the boundary binds it. Whether the guest would dissolve or precipitate isn't tested.", "known_errors": "In our tests on 14 cases in metals, twice the area moved the lowest segregation energy by 0.04 eV on average (6% of the mean size, and at most 0.20 eV), and the change in the work of separation by 0.05 eV on average (5% of the mean size, and at most 0.39 eV). Harder searches on other potentials found a form over 0.05 eV lower, in the bulk or at the boundary, in none of 40 random cases, and on the faces in 1 of 40.", "lab_check": "This sort missed its lab check, of segregation energies in metals. Differences between guests' enthalpies in one metal were off by 0.43 eV, or 139% of their measured size. The median of three of our higher-energy boundaries stood for a polycrystal. Ours is the lowest site's energy at 0 K, while a measurement is made hot, and averages over many sites.", "clean_boundary": {"method": "r²SCAN", "crystal": "fcc", "sigma": 13, "disorientation_deg": 27.8, "energy_J_m2": 0.94, "excess_volume_A": 0.28, "work_of_separation_J_m2": 2.81, "roomiest_hole_radius_A": 1.92, "roomiest_hole_radius_in_the_bulk_A": 1.79, "repeat_in_coincidence_cells": 1, "found_by": "A search of 692 trials on interatomic potentials, ranked by the learned PET-MAD, varied the grains' slide, the boundary's number of atoms and its repeat, at the crystal's composition. r²SCAN relaxed the lowest candidates, and this is the lowest of those that ended soundly, or the simplest that ties with it. Another form lies within 3% of its energy."}, "in_the_perfect_crystal": [{"form": "in place of Cu", "r²SCAN": {"site_without_the_guest": {"neighbours": "12 Cu at a mean 2.53 Å", "Voronoi_volume_A3": 11.4}, "guest_to_neighbours_A": {"Cu": [2.55, 2.55, 2.56, 2.56, 2.56, 2.56, 2.56, 2.56, 2.56, 2.56, 2.56, 2.56]}, "guest_Voronoi_volume_A3": 11.8, "largest_move_of_the_host_A": 0.03, "guest_Bader_charge_e": -0.25, "guest_Hirshfeld_moment_muB": 0.0}, "PBEsol": {"guest_Hirshfeld_moment_muB": 0.0}, "RPBE": {"guest_Hirshfeld_moment_muB": 0.0}}], "at_the_boundary": [{"form": "in place of Cu, on the plane (the roomiest site)", "such_places_per_nm2": 3.07, "r²SCAN": {"site_without_the_guest": {"neighbours": "13 Cu at a mean 2.74 Å", "Voronoi_volume_A3": 13.7}, "guest_to_neighbours_A": {"Cu": [2.52, 2.57, 2.58, 2.59, 2.61, 2.61, 2.65, 2.66, 2.67, 3.05, 3.08, 3.09, 3.12]}, "guest_Voronoi_volume_A3": 13.9, "largest_move_of_the_host_A": 0.06, "guest_Bader_charge_e": -0.13, "guest_Hirshfeld_moment_muB": 0.58, "segregation_energy_eV": -0.12}, "PBEsol": {"guest_Hirshfeld_moment_muB": 0.0}, "RPBE": {"guest_Hirshfeld_moment_muB": 0.0}}, {"form": "in place of Cu, on the plane", "such_places_per_nm2": 3.07, "r²SCAN": {"site_without_the_guest": {"neighbours": "13 Cu at a mean 2.66 Å", "Voronoi_volume_A3": 12.8}, "guest_to_neighbours_A": {"Cu": [2.48, 2.54, 2.58, 2.58, 2.65, 2.66, 2.67, 2.67, 2.68, 2.8, 2.8, 2.81, 2.82]}, "guest_Voronoi_volume_A3": 13.1, "largest_move_of_the_host_A": 0.13, "guest_Bader_charge_e": -0.15, "guest_Hirshfeld_moment_muB": 0.84, "segregation_energy_eV": -0.1}}, {"form": "in place of Cu, 2.4 Å from the plane", "such_places_per_nm2": 6.14, "r²SCAN": {"site_without_the_guest": {"neighbours": "11 Cu at a mean 2.53 Å", "Voronoi_volume_A3": 11.9}, "guest_to_neighbours_A": {"Cu": [2.49, 2.51, 2.52, 2.53, 2.57, 2.59, 2.6, 2.61, 2.62, 2.62, 2.62, 2.92, 3.05]}, "guest_Voronoi_volume_A3": 12.3, "largest_move_of_the_host_A": 0.12, "guest_Bader_charge_e": -0.22, "guest_Hirshfeld_moment_muB": 0.0, "segregation_energy_eV": -0.02}}, {"form": "in place of Cu, 1.3 Å from the plane", "such_places_per_nm2": 6.14, "r²SCAN": {"site_without_the_guest": {"neighbours": "12 Cu at a mean 2.56 Å", "Voronoi_volume_A3": 11.8}, "guest_to_neighbours_A": {"Cu": [2.49, 2.52, 2.54, 2.55, 2.57, 2.57, 2.59, 2.59, 2.61, 2.62, 2.65, 2.71]}, "guest_Voronoi_volume_A3": 12.2, "largest_move_of_the_host_A": 0.08, "guest_Bader_charge_e": -0.24, "guest_Hirshfeld_moment_muB": 0.0, "segregation_energy_eV": 0.02}}, {"form": "in place of Cu, 1.6 Å from the plane", "such_places_per_nm2": 6.14, "r²SCAN": {"site_without_the_guest": {"neighbours": "11 Cu at a mean 2.56 Å", "Voronoi_volume_A3": 12.3}, "guest_to_neighbours_A": {"Cu": [2.49, 2.53, 2.57, 2.58, 2.59, 2.62, 2.63, 2.64, 2.66, 2.72, 2.73, 2.99, 3.02]}, "guest_Voronoi_volume_A3": 12.9, "largest_move_of_the_host_A": 0.15, "guest_Bader_charge_e": -0.17, "guest_Hirshfeld_moment_muB": 0.74, "segregation_energy_eV": 0.02}}, {"form": "on a site of Cu, whose atom it has pushed into a hole, on the plane", "such_places_per_nm2": 3.07, "r²SCAN": {"site_without_the_guest": {"neighbours": "13 Cu at a mean 2.66 Å", "Voronoi_volume_A3": 12.8}, "guest_to_neighbours_A": {"Cu": [2.47, 2.57, 2.6, 2.6, 2.64, 2.64, 2.69, 2.7, 2.71, 2.72, 2.79, 2.79, 2.95, 2.97]}, "guest_Voronoi_volume_A3": 13.1, "largest_move_of_the_host_but_for_the_pushed_atom_A": 1.14, "guest_Bader_charge_e": -0.16, "guest_Hirshfeld_moment_muB": 0.56, "segregation_energy_eV": 0.03}}, {"form": "in place of Cu, 3.5 Å from the plane (the tightest site)", "such_places_per_nm2": 6.14, "r²SCAN": {"site_without_the_guest": {"neighbours": "12 Cu at a mean 2.52 Å", "Voronoi_volume_A3": 11.3}, "guest_to_neighbours_A": {"Cu": [2.47, 2.53, 2.53, 2.54, 2.54, 2.54, 2.54, 2.56, 2.57, 2.58, 2.6, 2.63]}, "guest_Voronoi_volume_A3": 11.7, "largest_move_of_the_host_A": 0.08, "guest_Bader_charge_e": -0.25, "guest_Hirshfeld_moment_muB": 0.0, "segregation_energy_eV": 0.09}}], "lowest_form": {"segregation_energy_eV": {"r²SCAN": -0.12, "PBEsol": -0.12, "RPBE": 0.01}, "agreement": "In r²SCAN and PBEsol the boundary binds the guest. In RPBE the value is within 0.05 eV of zero. They span 0.13 eV, or 108% of the largest."}, "cohesion": {"method": "The cell is parted at the weakest cut that was found for the clean boundary (others may be as weak) by 13 Å of vacuum, with a dipole correction, and relaxed. The change in the work of separation is the guest's energy on the faces less that in its lowest form at the boundary (Rice and Wang's measure), so a positive one strengthens it and a negative one embrittles it. This is ideal brittle parting, with no plasticity, and it matters only as far as the guest gathers there. r²SCAN relaxed 4 of the potential's forms on the faces.", "lab_check": "This sort passed its lab check, of the sign of a guest's effect on cohesion in metals. Most of those measurements are loose, and the size of the change is unchecked.", "with_the_guest_in_its_lowest_form_on_or_just_under_either_face": {"form": "in place of Cu, 2.2 Å beneath the outermost plane of a face", "r²SCAN": {"site_without_the_guest": {"neighbours": "12 Cu at a mean 2.52 Å", "Voronoi_volume_A3": 11.3}, "guest_to_neighbours_A": {"Cu": [2.42, 2.52, 2.55, 2.55, 2.56, 2.56, 2.57, 2.57, 2.58, 2.58, 2.59, 2.59]}, "guest_Voronoi_volume_A3": 11.7, "largest_move_of_the_host_A": 0.1, "guest_Bader_charge_e": -0.21, "guest_Hirshfeld_moment_muB": 0.0, "change_in_work_function_eV": -0.09, "segregation_energy_eV": 0.01}, "PBEsol": {"guest_Hirshfeld_moment_muB": 0.0}, "RPBE": {"guest_Hirshfeld_moment_muB": 0.0}, "change_in_work_of_separation_eV_per_guest": {"r²SCAN": 0.13, "PBEsol": 0.14, "RPBE": -0.01}, "at_this_coverage": {"r²SCAN": {"J_m2": 0.02, "percent_of_the_clean_work": 0.8}}, "agreement": "In r²SCAN and PBEsol it raises the work of separation of the boundary. In RPBE the value is within 0.05 eV of zero. They span 0.15 eV, or 107% of the largest."}, "with_the_guest_left_where_that_cut_finds_it": {"form": "in place of Cu, 0.9 Å beneath the outermost plane of a face, though open to the vacuum", "r²SCAN": {"site_without_the_guest": {"neighbours": "9 Cu at a mean 2.51 Å"}, "guest_to_neighbours_A": {"Cu": [2.49, 2.52, 2.53, 2.54, 2.54, 2.54, 2.54, 2.55, 2.55]}, "largest_move_of_the_host_A": 0.07, "guest_Bader_charge_e": -0.16, "guest_Hirshfeld_moment_muB": 1.0, "change_in_work_function_eV": 0.05, "segregation_energy_eV": 0.41}, "PBEsol": {"guest_Hirshfeld_moment_muB": 0.0}, "RPBE": {"guest_Hirshfeld_moment_muB": 0.11}, "change_in_work_of_separation_eV_per_guest": {"r²SCAN": 0.53, "PBEsol": 0.6, "RPBE": 0.47}, "at_this_coverage": {"r²SCAN": {"J_m2": 0.09, "percent_of_the_clean_work": 3.1}}, "agreement": "The methods agree on the sign. In r²SCAN, PBEsol and RPBE it raises the work of this parting, which isn't the easiest. They span 0.13 eV, or 22% of the largest."}}, "structure": {"about": "The lowest form at the boundary, relaxed in r²SCAN, in Å, from the guest outwards. The boundary is normal to z.", "cell": [[8.258, 5.263, 0.0], [-2.064, 10.526, 0.0], [0.0, 0.0, 24.396]], "atoms": "Ru 0.00 0.00 0.00; Cu -2.27 -1.10 0.03; Cu -0.25 -2.56 0.02; Cu -0.27 2.21 -1.31; Cu -0.28 2.19 1.35; Cu 1.88 0.86 -1.59; Cu 1.87 0.85 1.62; Cu -2.28 1.35 0.01; Cu 1.82 -1.56 -1.15; Cu 1.80 -1.57 1.19; Cu -0.19 0.44 -3.01; Cu -0.29 -1.96 -2.36; Cu -0.20 0.43 3.06; Cu -0.30 -1.97 2.40; Cu -2.29 -0.50 -2.17; Cu -2.31 -0.51 2.23; Cu 1.81 2.73 0.02; Cu -2.31 1.86 -2.74; Cu 1.82 -0.95 -3.49; Cu -2.32 1.86 2.78; Cu 1.80 -0.96 3.54; Cu -2.34 -3.11 -1.31; Cu 3.97 -1.07 0.03; Cu -2.35 -3.12 1.35; Cu 3.91 1.36 0.01; Cu -0.18 4.22 0.03; Cu 1.85 -3.89 0.01; Cu 1.78 3.30 -2.38; Cu 1.76 3.29 2.43; Cu 3.90 -0.50 -2.18; Cu 3.88 -0.51 2.24; Cu -2.33 3.69 -1.14; Cu -2.34 3.68 1.19; Cu -4.32 0.85 -1.58; Cu -4.33 0.84 1.61; Cu -0.19 -4.42 -1.58; Cu -0.20 -4.43 1.61; Cu 1.82 -3.40 -2.73; Cu 1.83 1.47 -4.13; Cu 1.81 -3.41 2.78; Cu -0.25 2.86 -3.79; Cu 1.82 1.46 4.17; Cu -0.27 2.85 3.84; Cu -0.24 -1.37 -4.83; Cu -2.31 -2.40 -3.78; Cu -2.28 0.06 -4.53; Cu -0.26 -1.38 4.88; Cu -2.33 -2.41 3.83; Cu 3.88 1.86 -2.74; Cu 3.87 1.85 2.79; Cu 3.87 -3.09 -1.30; Cu -2.29 0.06 4.58; Cu 3.86 -3.11 1.34; Cu -4.37 2.73 0.02; Cu -0.23 4.76 -2.19; Cu -0.25 4.75 2.25; Cu 3.85 3.68 1.19; Cu 3.86 3.69 -1.14; Cu -0.23 -3.79 -4.11; Cu -0.24 -3.80 4.15; Cu -0.22 1.06 -5.54; Cu -2.04 -5.27 -0.01; Cu 2.08 5.26 -0.01; Cu -4.37 -0.95 -3.49; Cu -0.23 1.05 5.58; Cu -4.39 -0.96 3.54; Cu 3.88 -2.40 -3.78; Cu 3.86 -2.41 3.83; Cu 3.91 0.06 -4.54; Cu -2.31 4.31 -3.49; Cu 3.90 0.05 4.59; Cu -2.33 4.30 3.54; Cu -2.26 -4.82 -3.06; Cu 1.82 -2.79 -5.19; Cu -2.27 -4.83 3.10; Cu -4.36 1.47 -4.12; Cu -2.31 2.47 -5.19; Cu 1.83 -0.34 -5.91; Cu 1.81 -2.79 5.24; Cu -4.37 1.46 4.16; Cu -2.32 2.47 5.24; Cu 1.82 -0.35 5.96; Cu 1.82 3.90 -4.84; Cu 1.81 3.89 4.89; Cu 1.87 5.70 -3.05; Cu 1.85 5.69 3.10; Cu -2.30 -1.78 -6.24; Cu -2.31 -1.79 6.29; Cu 3.89 2.48 -5.19; Cu 3.88 2.47 5.24; Cu -0.22 5.33 -4.55; Cu -0.23 5.32 4.60; Cu -0.23 3.48 -6.24; Cu 1.82 2.08 -6.61; Cu -0.24 3.47 6.29; Cu 1.81 2.07 6.66; Cu -2.29 -4.20 -5.55; Cu -0.24 -3.19 -6.60; Cu -0.22 -0.76 -7.31; Cu -4.36 -0.34 -5.91; Cu -2.28 0.66 -6.96; Cu -2.30 -4.21 5.59; Cu -0.25 -3.19 6.65; Cu -4.36 -0.35 5.96; Cu -0.23 -0.76 7.36; Cu -2.29 0.65 7.01; Cu 3.89 -1.78 -6.24; Cu 3.88 -1.79 6.29; Cu -2.35 -7.23 -2.37; Cu -2.37 -7.24 2.41; Cu 3.91 0.66 -6.96; Cu 3.90 0.65 7.01; Cu 1.82 -2.19 -7.61; Cu -0.23 -5.61 -5.91; Cu 1.81 -2.20 7.66; Cu -4.37 2.08 -6.61; Cu -0.24 -5.61 5.96; Cu -0.23 1.67 -8.04; Cu -4.38 2.07 6.65; Cu -0.24 1.66 8.08; Cu -2.31 3.07 -7.61; Cu -2.31 -6.63 -4.84; Cu 1.84 -4.60 -6.96; Cu -2.32 3.07 7.66; Cu -2.32 -6.64 4.89; Cu 1.85 0.28 -8.37; Cu 1.84 -4.61 7.01; Cu 1.84 6.33 -5.55; Cu 1.85 0.27 8.42; Cu 1.83 6.32 5.59; Cu 1.85 4.51 -7.31; Cu 1.84 4.50 7.36; Cu -2.28 -1.18 -8.66; Cu -2.28 -1.18 8.71; Cu 3.88 3.07 -7.61; Cu -2.30 -3.59 -8.04; Cu 3.88 3.07 7.66; Cu -2.30 -3.60 8.09; Cu -4.34 0.28 -8.37; Cu -0.27 -2.57 -9.10; Cu -4.34 0.27 8.42; Cu -0.27 -2.57 9.15; Cu 3.91 -1.18 -8.66; Cu -0.21 4.09 -8.66; Cu 3.91 -1.18 8.71; Cu -0.22 4.08 8.71; Cu 1.80 2.69 -9.11; Cu 1.79 2.69 9.15; Cu -2.28 -6.02 -7.31; Cu -0.21 -4.99 -8.37; Cu -2.28 1.27 -9.42; Cu -2.29 -6.02 7.36; Cu -0.18 -0.16 -9.78; Cu -0.22 -4.99 8.42; Cu -2.29 1.27 9.47; Cu -0.18 -0.17 9.83; Cu 1.83 -1.62 -9.96; Cu 3.91 1.27 -9.42; Cu 1.83 -1.63 10.01; Cu 3.91 1.27 9.47; Cu 1.84 -3.99 -9.42; Cu 1.84 -3.99 9.47; Cu -4.39 2.69 -9.10; Cu -4.40 2.69 9.15; Cu 1.83 6.93 -8.04; Cu 1.83 6.93 8.09; Cu -0.28 2.28 -10.58; Cu -2.29 3.64 -9.96; Cu -0.28 2.28 10.63; Cu -2.30 3.63 10.01; Cu 1.86 0.97 -10.86; Cu 1.86 0.97 10.90; Cu 1.88 5.10 -9.78; Cu 1.88 5.10 9.83; Cu -2.34 -2.98 -10.58; Cu -2.28 -0.56 -11.01; Cu -2.34 -2.98 10.63; Cu 3.90 3.64 -9.96; Cu -2.28 -0.56 11.05; Cu 3.90 3.64 10.01; Cu -2.25 -5.42 -9.78; Cu -2.25 -5.43 9.83; Cu 3.85 -2.98 -10.58; Cu -0.21 -4.30 -10.86; Cu 3.85 -2.98 10.63; Cu 3.91 -0.56 -11.01; Cu -0.21 -4.30 10.90; Cu -4.34 0.97 -10.86; Cu 3.91 -0.56 11.05; Cu -4.34 0.97 10.90; Cu -0.22 4.70 -11.01; Cu -0.22 4.70 11.05; Cu -0.24 0.39 -12.17; Cu 1.75 -1.06 -12.17; Cu -0.50 -2.13 -12.17; Cu -2.33 1.77 -12.17; Cu 1.56 3.13 -12.17; Cu 1.80 -3.49 -12.17; Cu 3.87 1.77 -12.17; Cu -2.38 4.20 -12.17; Cu -2.31 -4.87 -12.17; Cu 3.81 4.20 -12.17; Cu 1.82 5.66 -12.17; Cu -2.57 -7.39 -12.17"}, "run_times": ["relaxations with the learned potential PET-MAD, which propose the guest's sites, 3 runs (108 to 204 atoms): 146 to 299 s each on 16 vCPUs (AMD EPYC, Intel Xeon).", "r²SCAN relaxation, 4 runs (108 to 109 atoms): 95 to 353 s each on 8 vCPUs (AMD EPYC).", "r²SCAN single point, with a search for lower electronic states, in the DFT code (108 atoms): 354 s on 16 vCPUs (AMD EPYC).", "r²SCAN single point, with a search for lower electronic states, in the DFT code, 2 runs (108 to 204 atoms): 28 to 66 s each on one H200.", "PBEsol stresses of the perfect crystal, for its lattice, in the DFT code (1 atoms): 4 s on 16 vCPUs (AMD EPYC).", "PBEsol single point, with a search for lower electronic states, in the DFT code, 2 runs (108 atoms): 319 to 565 s each on 8 vCPUs (AMD EPYC).", "RPBE stresses of the perfect crystal, for its lattice, in the DFT code (1 atoms): 5 s on 16 vCPUs (AMD EPYC).", "RPBE single point, with a search for lower electronic states, in the DFT code, 2 runs (108 atoms): 466 to 758 s each on 8 vCPUs (AMD EPYC).", "r²SCAN relaxation, 11 runs (204 to 205 atoms): 140 to 1,002 s each on 16 vCPUs (AMD EPYC, Intel Xeon, Intel Xeon 6975P-C).", "r²SCAN single point, with a search for lower electronic states, in the DFT code, 8 runs (204 to 205 atoms): 604 to 1,815 s each on 32 vCPUs (AMD EPYC, Intel Xeon).", "PBEsol single point, with a search for lower electronic states, in the DFT code, 3 runs (204 atoms): 37 to 43 s each on one H100.", "PBEsol single point, with a search for lower electronic states, in the DFT code, 2 runs (204 atoms): 27 to 35 s each on one H200.", "RPBE single point, with a search for lower electronic states, in the DFT code, 3 runs (204 atoms): 39 to 62 s each on one H100.", "RPBE single point, with a search for lower electronic states, in the DFT code, 2 runs (204 atoms): 30 to 37 s each on one H200.", "r²SCAN relaxation, 5 runs (204 atoms): 15 to 42 s each on one H100.", "r²SCAN single point, with a search for lower electronic states, in the DFT code, 3 runs (204 atoms): 72 to 96 s each on one H100."]}